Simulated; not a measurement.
{"series": "Adsorption of compounds of Al on bare monoclinic ZrO₂(-111)", "what_changes": "the ligands", "about": "These values are gathered from the members' own records, and the series may have further members that aren't given here. A pair of members is compared in the methods that have both. The methods disagree on it if two put it in opposite orders, each by more than any stated margin, and it's otherwise too close to tell if one is within that margin. Signs are counted likewise. A percentage is null where the mean size is within the margin. Agreement between methods doesn't show that they're right.", "quantities": [{"quantity": "adsorption energy, in eV", "methods_and_checks": ["Plane-wave PAW DFT, with one adsorbate in a periodic slab's cell. A learned potential proposed the poses, r²SCAN+rVV10 relaxed the best, and the other functionals took its lowest structure, which they relaxed again on metals and left as it was elsewhere, so another form may be lower in them. Each value is for the lowest structure found in which the adsorbate stays whole, counted from the clean slab and the free adsorbate, and is negative for binding. A member that reacted in every start, or in effect in its lowest structure, is missing. Reactions weren't searched for and no barrier was calculated, so a member with no remark on a lower product may be only metastable too. Members can also differ in their cell, as each one's coverage shows, and unlike surfaces in their slab's thickness and in how fully they're ended."], "members": [{"member": "AlCl3", "note": "0.8 per nm²; Al bonded to the surface's O at 1.74 Å; counted from the monomer, though its vapour can be largely dimers; the search also met a lower product of a reaction, at -3.55 eV in r²SCAN+rVV10; its class is unchecked against measurements", "r²SCAN+rVV10": -3.5, "rev-vdW-DF2": -3.09, "RPBE-D3": -2.88, "HSE06-D3": -3.73, "ωB97M-V": -3.61}, {"member": "AlMeCl2", "note": "0.8 per nm²; Al bonded to the surface's O at 1.75 Å; counted from the monomer, though its vapour can be largely dimers; its class is unchecked against measurements", "r²SCAN+rVV10": -3.33, "rev-vdW-DF2": -2.94, "RPBE-D3": -2.7, "HSE06-D3": -3.53, "ωB97M-V": -3.43}, {"member": "AlHMe2", "note": "0.8 per nm²; Al bonded to the surface's O at 1.79 Å; counted from the monomer, though its vapour can be largely dimers; its class is unchecked against measurements", "r²SCAN+rVV10": -2.68, "rev-vdW-DF2": -2.33, "RPBE-D3": -2.21, "HSE06-D3": -2.83, "ωB97M-V": -2.71}, {"member": "AlMe2Cl", "note": "0.8 per nm²; Al bonded to the surface's O at 1.76 Å; counted from the monomer, though its vapour can be largely dimers; its class is unchecked against measurements", "r²SCAN+rVV10": -2.84, "rev-vdW-DF2": -2.45, "RPBE-D3": -2.28, "HSE06-D3": -3.02, "ωB97M-V": -2.92}, {"member": "AlMe2(OiPr)", "note": "0.8 per nm²; O bonded to the surface's Zr at 2.18 Å; counted from the monomer, though its vapour can be largely dimers; its class is unchecked against measurements", "r²SCAN+rVV10": -3.37, "rev-vdW-DF2": -2.9, "RPBE-D3": -2.79, "HSE06-D3": -3.6, "ωB97M-V": -3.47}, {"member": "AlEt3", "note": "0.8 per nm²; Al bonded to the surface's O at 1.79 Å; counted from the monomer, though its vapour can be largely dimers; its class is unchecked against measurements", "r²SCAN+rVV10": -2.63, "rev-vdW-DF2": -2.18, "RPBE-D3": -2.16, "HSE06-D3": -2.82, "ωB97M-V": -2.71}, {"member": "Al(NMe2)3", "note": "0.8 per nm²; N bonded to the surface's Zr at 2.35 Å; counted from the monomer, though its vapour can be largely dimers; its class is unchecked against measurements", "r²SCAN+rVV10": -4.02, "rev-vdW-DF2": -3.54, "RPBE-D3": -3.47, "HSE06-D3": -4.28, "ωB97M-V": -4.23}], "agreement": {"margin": 0.05, "all methods": {"on_each_member's_sign": {"agree": 7, "disagree": 0}, "on_each_pair's_order": {"agree": 19, "disagree": 0, "too_close_to_tell": 2}}, "rev-vdW-DF2 against r²SCAN+rVV10": {"on_each_member's_sign": {"agree": 7, "disagree": 0}, "on_each_pair's_order": {"agree": 19, "disagree": 0, "too_close_to_tell": 2}, "mean_difference": 0.42, "mean_absolute_difference_as_percent_of_the_mean_size": 13.1, "mean_absolute_difference_in_changes_between_members_as_percent_of_their_mean_size": 9.6}, "RPBE-D3 against r²SCAN+rVV10": {"on_each_member's_sign": {"agree": 7, "disagree": 0}, "on_each_pair's_order": {"agree": 19, "disagree": 0, "too_close_to_tell": 2}, "mean_difference": 0.554, "mean_absolute_difference_as_percent_of_the_mean_size": 17.3, "mean_absolute_difference_in_changes_between_members_as_percent_of_their_mean_size": 12.8}, "HSE06-D3 against r²SCAN+rVV10": {"on_each_member's_sign": {"agree": 7, "disagree": 0}, "on_each_pair's_order": {"agree": 19, "disagree": 0, "too_close_to_tell": 2}, "mean_difference": -0.206, "mean_absolute_difference_as_percent_of_the_mean_size": 6.4, "mean_absolute_difference_in_changes_between_members_as_percent_of_their_mean_size": 7.4}, "ωB97M-V against r²SCAN+rVV10": {"on_each_member's_sign": {"agree": 7, "disagree": 0}, "on_each_pair's_order": {"agree": 19, "disagree": 0, "too_close_to_tell": 2}, "mean_difference": -0.101, "mean_absolute_difference_as_percent_of_the_mean_size": 3.2, "mean_absolute_difference_in_changes_between_members_as_percent_of_their_mean_size": 9.8}}}]}